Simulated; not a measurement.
{"material": "I-42d MgSiAs₂(001) on R-3m NaScO₂(10-11)", "family": "junctions of semiconductors and insulators", "design": {"substrate": "NaScO2", "film": "MgSiAs2", "fit": 1}, "method": "One abrupt interface between two stoichiometric slabs in vacuum, at 0 K, with the film strained to the substrate. Indices are on the axes of each space group's standard setting. Each crystal was relaxed beforehand in r²SCAN+rVV10 in VASP. The learned potential PET-MAD ranked its faces and endings, and with D3 chose the arrangement, and but for magnetic metals and some other magnets set the film's thinning and inner displacements and each slab's far face, which DFT holds as they are. r²SCAN+rVV10 in our DFT code (PAW, 480 eV, dipole correction) relaxed up to 6 Å on each side of the interface, and the same atoms of each slab alone, for up to three pairs of endings. The values are those of the pair with the highest work of separation less the cost of its two cuts, which is the potential's less what the bare slabs gain in DFT. Band edges are those of the unstrained bulk crystals in HSE06, plus any spin–orbit shift from r²SCAN in VASP, lined up by the atoms' potentials in each slab's middle, and followed to the interface along any field there.", "check_against_measurements": {"summary": "The valence offsets were compared with published measurements on 103 pairs, whatever face was measured, and the conduction offsets on 40, many of them derived from measured gaps. They were 0.91 and 0.93 eV off (root mean square). Half of the valence offsets were within 0.38 eV, but 19 missed by over 1 eV, and the worst by 3.9 eV. Sorted afterwards, those with a face that is said to be made neutral by a partly filled plane, or with a warning of a field, did no better than predicting no change, and those with a gap of over 6 eV were about 1.2 eV off. The work and the dipole are unchecked. About a fifth of the library was added after this comparison: most of its magnets, ordered alloys and semimetals, every crystal of over 24 atoms, and those with Pr, Nd or a noble gas.", "properties": {"valence offset": {"bar": "missed, with a mean error in a change of 0.92 eV, against a bar of 0.35 and 1.76 for predicting no change", "least_change_taken_as_resolved": "0.95 eV"}, "conduction offset": {"bar": "missed, with a mean error in a change of 0.70 eV, against a bar of 0.35 and 1.42 for predicting no change", "least_change_taken_as_resolved": "0.95 eV"}}}, "known_limit": "Our DFT code often warns that a k-mesh, which is shifted off Γ, lacks the crystal's symmetry. For 107 bulk crystals with that warning, the HSE06 gaps were within 0.1 eV of VASP's. Its effect on the slabs is untested.", "warnings": ["Nothing tests how far the two crystals would react in time, or whether this interface could be grown. Other faces, endings or oxygen contents can give very different values."], "caution": "Some of these results are doubtful; see the notes after them.", "substrate": {"formula": "NaScO2", "space_group": "R-3m", "lattice_lengths_A": [3.155, 3.155, 16.061], "face": "(10-11)", "cells_in_the_ending": 2, "outer_planes_before_relaxing": "Na, O₂ at 0.6 Å, Sc₂ at 1.3 Å, O₂ at 2.1 Å", "on_the_relaxed_bare_face": "each element's outermost atom lies at a depth of 0.0 Å for Na, 0.6 Å for O and 1.3 Å for Sc", "hse06_gap_eV": 5.79, "r2scan_rvv10_gap_without_spin_orbit_coupling_eV": 4.54, "spin_orbit_coupling_included": false, "bare_ionisation_energy_eV": 5.7, "bare_electron_affinity_eV": -0.09}, "film": {"formula": "MgSiAs2", "space_group": "I-42d", "lattice_lengths_A": [5.901, 5.901, 10.67], "face": "(001)", "cells_in_the_ending": 1, "outer_planes_before_relaxing": "As, MgSi at 1.3 Å, As₂ at 2.7 Å (the cut goes through a plane of As₂, and leaves it partly filled, with As)", "on_the_relaxed_bare_face": "each element's outermost atom lies at a depth of 0.0 Å for As, 1.0 Å for Mg and 1.5 Å for Si", "note": "The lattice lengths are the unstrained crystal's, and the bare levels the strained film's.", "hse06_gap_eV": 1.76, "r2scan_rvv10_gap_without_spin_orbit_coupling_eV": 1.47, "spin_orbit_coupling_included": true, "bare_ionisation_energy_eV": 5.6, "bare_electron_affinity_eV": 3.85}, "fit": "3 cells of MgSiAs₂(001) on 6 of NaScO₂(10-11), with [010] along [01-1-1], in 102.8 Å² and 276 atoms; the film is strained by +2.9% and −4.3% in the plane and +1.3% along its normal", "values": {"valence_offset_eV": 2.25, "conduction_offset_eV": -1.78, "work_of_separation_J_per_m2": 0.93, "shortest_distance_across_A": 1.98, "interface_dipole_eV": 2.15, "alignment": "straddling (type I), with the lower conduction edge in MgSiAs₂ and the higher valence edge in MgSiAs₂"}, "standard_errors": {}, "definitions": {"valence_offset_eV": "The film's valence edge less the substrate's.", "conduction_offset_eV": "The film's conduction edge less the substrate's.", "work_of_separation_J_per_m2": "The energy to part the interface into two relaxed slabs, with the film still strained.", "shortest_distance_across_A": "The shortest distance between an atom of the substrate and one of the film.", "interface_dipole_eV": "How far joining raises the film's levels against the substrate's, from where a common vacuum level puts them."}, "search": ["the learned potential PET-MAD, with D3's dispersion, relaxed 32 placings, and has a work of separation of 0.98 J/m² for this one", "NaScO₂(10-11) is made neutral by a partly filled outer plane, and ends, before relaxing and in 2 cells of its face, in Na, O₂ at 0.6 Å, Sc₂ at 1.3 Å, O₂ at 2.1 Å", "MgSiAs₂ ends, before relaxing and in one cell of its face, in As, MgSi at 1.3 Å, As₂ at 2.7 Å (the cut goes through a plane of As₂, and leaves it partly filled, with As)"], "other_endings": [], "bonding": "shortest distance across 1.98 Å (As–O, the film's atom first); contacts within 1.17 times their covalent radii and 0.7 Å of both atoms' shortest: As–O 1.0 per nm² at 1.98 Å, Mg–O 2.9 per nm² at 1.98–2.04 Å, Si–Na 1.0 per nm² at 2.82 Å, As–Na 2.9 per nm² at 2.90–3.17 Å, As–Sc 3.9 per nm² at 2.95–3.34 Å", "structure": {"cell_A": [[-1.578, 5.431, 0.0], [-17.352, -5.431, 0.0], [0.0, 0.0, 57.6]], "symbols": "Na O O Sc Sc O O Na Na O O Sc Sc O O Na Na O O Sc Sc O O Na Na O O Sc Sc O O Na Na O O Sc Sc O O Na Na O O Sc Sc O O Na Na O O Sc Sc O O Na Na O O Sc Sc O O Na Na O O Sc Sc O O Na Na O O Sc Sc O O Na Na O O Sc Sc O O Na Na O O Sc Sc O O Na Na O O Sc Sc O O Na Na O O Sc Sc O O Na Na O O Sc Sc O O Na Na O O Sc Sc O O Na Na O O Sc Sc O O Na Na O O Sc Sc O O Na Na O O Sc Sc O O Na Na O O Sc Sc O O Na Na O O Sc Sc O O Na As Mg Si As As Mg Si As As Mg Si As As Mg Si As As Mg Si As As Mg Si As As Mg Si As As Mg Si As As Mg Si As As Mg Si As As Mg Si As As Mg Si As As Mg Si As As Mg Si As As Mg Si As As Mg Si As As Mg Si As As Mg Si As As Mg Si As As Mg Si As As Mg Si As As Mg Si As As Mg Si As As Mg Si As As Mg Si As As Mg Si As As Mg Si As", "substrate_atoms": 168, "positions_from_the_learned_potential_A": [[-6.34, 2.46, 6.89], [-4.79, 3.97, 7.54], [-1.53, 4.03, 7.49], [-1.6, -0.48, 8.2], [-4.72, -0.35, 8.26], [-6.32, 0.99, 8.82], [-3.13, 0.92, 8.9], [-4.7, 2.62, 9.46], [-1.61, 2.61, 9.44], [-3.14, 4.35, 10.14], [-4.75, -1.05, 10.16], [-6.32, 0.21, 10.83], [-3.15, 0.2, 10.84], [-4.73, 1.43, 11.55], [-1.57, 1.43, 11.55], [-3.15, 3.14, 12.18], [-6.31, 3.14, 12.17], [-1.58, 4.84, 12.81], [-3.16, -0.59, 12.81], [-4.73, 0.65, 13.52], [-1.58, 0.65, 13.52], [-3.16, 1.9, 14.23], [-6.31, 1.9, 14.23], [-1.58, 3.6, 14.87], [-4.73, 3.6, 14.87], [-4.73, -0.14, 15.5], [-1.58, -0.14, 15.5], [-3.16, 1.11, 16.22], [-6.31, 1.11, 16.22], [-1.58, 2.36, 16.93], [-4.73, 2.36, 16.93], [-4.73, -1.37, 17.56], [-3.16, 4.06, 17.56], [-3.16, 0.32, 18.2], [-6.31, 0.32, 18.2], [-1.58, 1.57, 18.91], [-4.73, 1.57, 18.91], [-6.31, 2.82, 19.62], [-3.16, 2.82, 19.62], [-3.16, -0.91, 20.26], [-1.59, 4.52, 20.25], [-1.59, 0.82, 20.91], [-4.72, 0.8, 20.88], [-6.32, 2.04, 21.57], [-3.19, 2.04, 21.6], [-4.74, 3.29, 22.31], [-1.6, 3.32, 22.33], [-1.61, -0.38, 23.04], [-4.79, -0.37, 22.94], [-6.32, 1.29, 23.48], [-3.17, 1.29, 23.65], [-4.84, 2.61, 24.28], [-1.69, 2.63, 24.22], [-3.26, 3.66, 24.94], [-6.42, 3.89, 24.84], [-3.12, -0.15, 25.84], [-11.07, -2.97, 6.89], [-9.52, -1.46, 7.54], [-6.27, -1.4, 7.49], [-7.91, -0.48, 8.2], [-11.03, -0.35, 8.26], [-12.63, 0.99, 8.82], [-9.44, 0.92, 8.9], [-9.44, -2.81, 9.46], [-7.92, 2.61, 9.44], [-7.87, -1.08, 10.14], [-11.06, -1.05, 10.16], [-12.63, 0.21, 10.83], [-9.46, 0.2, 10.84], [-11.04, 1.43, 11.55], [-7.88, 1.43, 11.55], [-7.89, -2.29, 12.18], [-11.05, -2.29, 12.17], [-6.31, -0.59, 12.81], [-9.46, -0.59, 12.81], [-11.04, 0.65, 13.52], [-7.89, 0.65, 13.52], [-9.46, 1.9, 14.23], [-12.62, 1.9, 14.23], [-6.31, -1.83, 14.87], [-9.46, -1.83, 14.87], [-11.04, -0.14, 15.5], [-7.89, -0.14, 15.5], [-9.46, 1.11, 16.22], [-12.62, 1.11, 16.22], [-7.89, 2.36, 16.93], [-11.04, 2.36, 16.93], [-11.04, -1.37, 17.56], [-7.89, -1.37, 17.56], [-9.46, 0.32, 18.2], [-12.62, 0.32, 18.2], [-7.89, 1.57, 18.91], [-11.04, 1.57, 18.91], [-11.04, -2.61, 19.62], [-9.46, 2.82, 19.62], [-9.45, -0.92, 20.26], [-6.33, -0.91, 20.25], [-7.88, 0.78, 20.87], [-11.03, 0.77, 20.86], [-11.01, -3.42, 21.57], [-9.46, 1.99, 21.57], [-9.43, -2.2, 22.34], [-7.92, 3.26, 22.28], [-7.87, -0.48, 23.07], [-11.02, -0.47, 23.07], [-12.59, 1.19, 23.43], [-9.43, 1.21, 23.56], [-11.02, 2.43, 24.27], [-7.89, 2.44, 24.18], [-7.81, -1.86, 25.14], [-10.97, -1.91, 24.86], [-9.78, -0.71, 26.29], [-17.38, -2.97, 6.89], [-15.83, -1.46, 7.54], [-12.58, -1.4, 7.49], [-14.22, -0.48, 8.2], [-17.34, -0.35, 8.26], [-17.37, -4.44, 8.82], [-15.75, 0.92, 8.9], [-15.75, -2.81, 9.46], [-12.65, -2.82, 9.44], [-14.18, -1.08, 10.14], [-17.37, -1.05, 10.16], [-17.36, -5.22, 10.83], [-15.77, 0.2, 10.84], [-15.78, -4.0, 11.55], [-14.19, 1.43, 11.55], [-14.2, -2.29, 12.18], [-17.36, -2.29, 12.17], [-12.62, -0.59, 12.81], [-15.78, -0.59, 12.81], [-15.78, -4.78, 13.52], [-14.2, 0.65, 13.52], [-14.2, -3.53, 14.23], [-17.35, -3.53, 14.23], [-12.62, -1.83, 14.87], [-15.78, -1.83, 14.87], [-17.35, -0.14, 15.5], [-14.2, -0.14, 15.5], [-14.2, -4.32, 16.22], [-17.35, -4.32, 16.22], [-12.62, -3.07, 16.93], [-15.78, -3.07, 16.93], [-17.35, -1.37, 17.56], [-14.2, -1.37, 17.56], [-15.78, 0.32, 18.2], [-17.35, -5.11, 18.2], [-12.62, -3.86, 18.91], [-15.78, -3.86, 18.91], [-17.35, -2.61, 19.62], [-14.2, -2.61, 19.62], [-15.77, -0.93, 20.23], [-12.6, -0.92, 20.24], [-14.2, 0.77, 20.86], [-15.79, -4.65, 20.9], [-17.36, -3.42, 21.61], [-14.18, -3.46, 21.6], [-15.73, -2.22, 22.43], [-12.63, -2.21, 22.34], [-14.1, -0.49, 22.85], [-17.36, -0.48, 22.96], [-17.41, -4.11, 23.56], [-14.19, -4.33, 23.56], [-15.75, -3.13, 24.29], [-12.48, -3.0, 24.24], [-14.16, -2.26, 25.29], [-17.3, -1.74, 25.04], [-15.33, -0.3, 25.44], [-16.49, -4.13, 50.71], [-12.79, -2.13, 49.23], [-17.32, 0.24, 48.96], [-14.16, -3.87, 47.85], [-18.02, -1.72, 47.83], [-16.07, -2.74, 46.45], [-14.0, 0.82, 46.42], [-14.84, -0.9, 45.08], [-17.35, -4.65, 45.13], [-16.88, -0.07, 43.75], [-13.2, -1.88, 43.73], [-17.89, -2.06, 42.41], [-14.3, -3.51, 42.41], [-13.99, 0.84, 41.01], [-16.09, -2.79, 41.06], [-16.93, -4.52, 39.71], [-15.26, -1.05, 39.71], [-13.2, -1.88, 38.35], [-16.88, -0.07, 38.33], [-14.21, -3.87, 37.0], [-17.98, -1.7, 37.0], [-16.09, -2.78, 35.6], [-13.99, 0.83, 35.65], [-14.82, -0.9, 34.3], [-17.36, -4.67, 34.3], [-16.88, -0.07, 32.94], [-13.2, -1.88, 32.92], [-17.95, -2.02, 31.58], [-14.25, -3.55, 31.63], [-14.02, 0.84, 30.02], [-16.08, -2.79, 30.39], [-16.96, -4.49, 28.99], [-15.23, -1.19, 28.87], [-13.41, -2.18, 27.13], [-16.45, 0.63, 27.84], [-18.09, -0.4, 26.27], [-4.92, -0.51, 50.71], [-1.22, 1.5, 49.23], [-5.76, 3.86, 48.96], [-2.6, -0.25, 47.85], [-6.46, 1.9, 47.83], [-4.5, 0.88, 46.45], [-2.43, 4.44, 46.42], [-3.27, 2.72, 45.08], [-5.79, -1.03, 45.13], [-5.31, 3.55, 43.75], [-1.63, 1.74, 43.73], [-6.32, 1.56, 42.41], [-2.73, 0.12, 42.41], [-2.42, 4.46, 41.01], [-4.53, 0.83, 41.06], [-5.36, -0.9, 39.71], [-3.69, 2.57, 39.71], [-1.63, 1.74, 38.35], [-5.31, 3.55, 38.33], [-2.64, -0.25, 37.0], [-6.41, 1.93, 37.0], [-4.52, 0.84, 35.6], [-2.42, 4.45, 35.65], [-3.25, 2.72, 34.3], [-5.8, -1.05, 34.3], [-5.31, 3.55, 32.94], [-1.63, 1.74, 32.92], [-6.29, 1.55, 31.51], [-2.73, 0.07, 31.65], [-2.58, 4.39, 30.14], [-4.42, 0.77, 30.18], [-5.24, -1.02, 28.77], [-3.33, 2.26, 28.64], [-17.79, -2.2, 28.07], [-5.5, 2.71, 28.02], [-6.71, 1.48, 26.65], [-10.71, -2.32, 50.71], [-7.0, -0.31, 49.23], [-11.54, 2.05, 48.96], [-8.38, -2.06, 47.85], [-12.24, 0.09, 47.83], [-10.28, -0.93, 46.45], [-8.22, 2.63, 46.42], [-9.05, 0.91, 45.08], [-11.57, -2.84, 45.13], [-11.1, 1.74, 43.75], [-7.42, -0.07, 43.73], [-12.1, -0.25, 42.41], [-8.51, -1.7, 42.41], [-8.21, 2.65, 41.01], [-10.31, -0.98, 41.06], [-11.14, -2.71, 39.71], [-9.48, 0.76, 39.71], [-7.42, -0.07, 38.35], [-11.1, 1.74, 38.33], [-8.42, -2.06, 37.0], [-12.19, 0.12, 37.0], [-10.31, -0.97, 35.6], [-8.21, 2.64, 35.65], [-9.04, 0.91, 34.3], [-11.58, -2.86, 34.3], [-11.1, 1.74, 32.94], [-7.42, -0.07, 32.92], [-12.2, -0.17, 31.63], [-8.52, -1.7, 31.6], [-8.24, 2.63, 30.09], [-10.35, -0.84, 30.36], [-11.34, -2.41, 28.94], [-9.51, 0.73, 28.82], [-6.26, -1.07, 26.17], [-11.59, 1.42, 28.08], [-12.7, 0.49, 26.42]], "relaxed_positions_A": [[-6.34, 2.46, 6.89], [-4.79, 3.97, 7.54], [-1.53, 4.03, 7.49], [-1.6, -0.48, 8.2], [-4.72, -0.35, 8.26], [-6.32, 0.99, 8.82], [-3.13, 0.92, 8.9], [-4.7, 2.62, 9.46], [-1.61, 2.61, 9.44], [-3.14, 4.35, 10.14], [-4.75, -1.05, 10.16], [-6.32, 0.21, 10.83], [-3.15, 0.2, 10.84], [-4.73, 1.43, 11.55], [-1.57, 1.43, 11.55], [-3.15, 3.14, 12.18], [-6.31, 3.14, 12.17], [-1.58, 4.84, 12.81], [-3.16, -0.59, 12.81], [-4.73, 0.65, 13.52], [-1.58, 0.65, 13.52], [-3.16, 1.9, 14.23], [-6.31, 1.9, 14.23], [-1.58, 3.6, 14.87], [-4.73, 3.6, 14.87], [-4.73, -0.14, 15.5], [-1.58, -0.14, 15.5], [-3.16, 1.11, 16.22], [-6.31, 1.11, 16.22], [-1.58, 2.36, 16.93], [-4.73, 2.36, 16.93], [-4.73, -1.37, 17.56], [-3.16, 4.06, 17.56], [-3.16, 0.32, 18.2], [-6.31, 0.32, 18.2], [-1.58, 1.57, 18.91], [-4.73, 1.57, 18.91], [-6.31, 2.82, 19.62], [-3.16, 2.82, 19.62], [-3.16, -0.91, 20.27], [-1.59, 4.52, 20.26], [-1.58, 0.81, 20.9], [-4.72, 0.8, 20.88], [-6.32, 2.04, 21.58], [-3.19, 2.03, 21.6], [-4.74, 3.28, 22.3], [-1.6, 3.31, 22.33], [-1.61, -0.38, 23.04], [-4.78, -0.38, 22.96], [-6.32, 1.29, 23.49], [-3.16, 1.29, 23.64], [-4.83, 2.6, 24.28], [-1.68, 2.63, 24.22], [-3.26, 3.66, 24.9], [-6.42, 3.87, 24.85], [-3.08, -0.21, 25.89], [-11.07, -2.97, 6.89], [-9.52, -1.46, 7.54], [-6.27, -1.4, 7.49], [-7.91, -0.48, 8.2], [-11.03, -0.35, 8.26], [-12.63, 0.99, 8.82], [-9.44, 0.92, 8.9], [-9.44, -2.81, 9.46], [-7.92, 2.61, 9.44], [-7.87, -1.08, 10.14], [-11.06, -1.05, 10.16], [-12.63, 0.21, 10.83], [-9.46, 0.2, 10.84], [-11.04, 1.43, 11.55], [-7.88, 1.43, 11.55], [-7.89, -2.29, 12.18], [-11.05, -2.29, 12.17], [-6.31, -0.59, 12.81], [-9.46, -0.59, 12.81], [-11.04, 0.65, 13.52], [-7.89, 0.65, 13.52], [-9.46, 1.9, 14.23], [-12.62, 1.9, 14.23], [-6.31, -1.83, 14.87], [-9.46, -1.83, 14.87], [-11.04, -0.14, 15.5], [-7.89, -0.14, 15.5], [-9.46, 1.11, 16.22], [-12.62, 1.11, 16.22], [-7.89, 2.36, 16.93], [-11.04, 2.36, 16.93], [-11.04, -1.37, 17.56], [-7.89, -1.37, 17.56], [-9.46, 0.32, 18.2], [-12.62, 0.32, 18.2], [-7.89, 1.57, 18.91], [-11.04, 1.57, 18.91], [-11.04, -2.61, 19.62], [-9.46, 2.82, 19.62], [-9.45, -0.92, 20.28], [-6.33, -0.92, 20.26], [-7.88, 0.78, 20.86], [-11.04, 0.77, 20.86], [-11.01, -3.41, 21.59], [-9.46, 1.99, 21.58], [-9.43, -2.2, 22.34], [-7.91, 3.26, 22.29], [-7.87, -0.48, 23.09], [-11.01, -0.47, 23.07], [-12.59, 1.19, 23.44], [-9.43, 1.21, 23.55], [-11.01, 2.43, 24.28], [-7.89, 2.45, 24.19], [-7.8, -1.86, 25.14], [-10.96, -1.9, 24.84], [-9.77, -0.71, 26.32], [-17.38, -2.97, 6.89], [-15.83, -1.46, 7.54], [-12.58, -1.4, 7.49], [-14.22, -0.48, 8.2], [-17.34, -0.35, 8.26], [-17.37, -4.44, 8.82], [-15.75, 0.92, 8.9], [-15.75, -2.81, 9.46], [-12.65, -2.82, 9.44], [-14.18, -1.08, 10.14], [-17.37, -1.05, 10.16], [-17.36, -5.22, 10.83], [-15.77, 0.2, 10.84], [-15.78, -4.0, 11.55], [-14.19, 1.43, 11.55], [-14.2, -2.29, 12.18], [-17.36, -2.29, 12.17], [-12.62, -0.59, 12.81], [-15.78, -0.59, 12.81], [-15.78, -4.78, 13.52], [-14.2, 0.65, 13.52], [-14.2, -3.53, 14.23], [-17.35, -3.53, 14.23], [-12.62, -1.83, 14.87], [-15.78, -1.83, 14.87], [-17.35, -0.14, 15.5], [-14.2, -0.14, 15.5], [-14.2, -4.32, 16.22], [-17.35, -4.32, 16.22], [-12.62, -3.07, 16.93], [-15.78, -3.07, 16.93], [-17.35, -1.37, 17.56], [-14.2, -1.37, 17.56], [-15.78, 0.32, 18.2], [-17.35, -5.11, 18.2], [-12.62, -3.86, 18.91], [-15.78, -3.86, 18.91], [-17.35, -2.61, 19.62], [-14.2, -2.61, 19.62], [-15.77, -0.93, 20.25], [-12.6, -0.92, 20.25], [-14.2, 0.77, 20.87], [-15.79, -4.64, 20.89], [-17.36, -3.41, 21.61], [-14.17, -3.46, 21.62], [-15.73, -2.22, 22.43], [-12.63, -2.21, 22.35], [-14.1, -0.48, 22.88], [-17.36, -0.48, 22.97], [-17.41, -4.11, 23.55], [-14.19, -4.33, 23.56], [-15.76, -3.12, 24.29], [-12.48, -2.99, 24.28], [-14.17, -2.28, 25.33], [-17.29, -1.72, 25.02], [-15.32, -0.3, 25.48], [-16.49, -4.15, 50.79], [-12.79, -2.15, 49.31], [-17.32, 0.22, 49.04], [-14.16, -3.89, 47.93], [-18.02, -1.74, 47.91], [-16.07, -2.77, 46.53], [-14.0, 0.79, 46.5], [-14.83, -0.92, 45.16], [-17.35, -4.67, 45.21], [-16.88, -0.09, 43.83], [-13.2, -1.9, 43.81], [-17.89, -2.08, 42.49], [-14.3, -3.53, 42.49], [-13.99, 0.82, 41.09], [-16.09, -2.81, 41.14], [-16.92, -4.54, 39.79], [-15.26, -1.07, 39.79], [-13.2, -1.9, 38.43], [-16.88, -0.09, 38.41], [-14.2, -3.89, 37.08], [-17.98, -1.72, 37.08], [-16.09, -2.8, 35.68], [-13.99, 0.81, 35.73], [-14.82, -0.92, 34.38], [-17.36, -4.69, 34.38], [-16.88, -0.09, 33.02], [-13.2, -1.9, 33.0], [-17.94, -2.04, 31.66], [-14.25, -3.58, 31.7], [-14.0, 0.82, 30.11], [-16.07, -2.82, 30.45], [-16.98, -4.52, 29.05], [-15.22, -1.19, 28.94], [-13.45, -2.26, 27.18], [-16.5, 0.58, 27.89], [-18.12, -0.44, 26.28], [-4.92, -0.53, 50.79], [-1.22, 1.47, 49.31], [-5.75, 3.84, 49.04], [-2.59, -0.27, 47.93], [-6.45, 1.88, 47.91], [-4.5, 0.85, 46.53], [-2.43, 4.41, 46.5], [-3.27, 2.7, 45.16], [-5.78, -1.05, 45.21], [-5.31, 3.53, 43.83], [-1.63, 1.72, 43.81], [-6.32, 1.54, 42.49], [-2.73, 0.09, 42.49], [-2.42, 4.44, 41.09], [-4.52, 0.81, 41.14], [-5.36, -0.92, 39.79], [-3.69, 2.55, 39.79], [-1.63, 1.72, 38.43], [-5.31, 3.53, 38.41], [-2.64, -0.27, 37.08], [-6.41, 1.9, 37.08], [-4.52, 0.82, 35.68], [-2.42, 4.43, 35.73], [-3.25, 2.7, 34.38], [-5.79, -1.07, 34.38], [-5.31, 3.53, 33.02], [-1.63, 1.72, 33.0], [-6.3, 1.53, 31.59], [-2.72, 0.05, 31.72], [-2.58, 4.36, 30.21], [-4.43, 0.74, 30.27], [-5.28, -1.02, 28.86], [-3.36, 2.25, 28.74], [-17.74, -2.19, 28.13], [-5.53, 2.72, 28.1], [-6.69, 1.47, 26.7], [-10.7, -2.34, 50.79], [-7.0, -0.34, 49.31], [-11.54, 2.03, 49.04], [-8.38, -2.08, 47.93], [-12.24, 0.07, 47.91], [-10.28, -0.96, 46.53], [-8.21, 2.6, 46.5], [-9.05, 0.89, 45.16], [-11.57, -2.86, 45.21], [-11.1, 1.72, 43.83], [-7.41, -0.09, 43.81], [-12.1, -0.27, 42.49], [-8.51, -1.72, 42.49], [-8.2, 2.63, 41.09], [-10.31, -1.0, 41.14], [-11.14, -2.73, 39.79], [-9.47, 0.74, 39.79], [-7.42, -0.09, 38.43], [-11.09, 1.72, 38.41], [-8.42, -2.08, 37.08], [-12.19, 0.09, 37.08], [-10.31, -0.99, 35.68], [-8.2, 2.62, 35.73], [-9.04, 0.89, 34.38], [-11.58, -2.88, 34.38], [-11.1, 1.72, 33.02], [-7.41, -0.09, 33.0], [-12.19, -0.19, 31.72], [-8.51, -1.72, 31.66], [-8.26, 2.58, 30.15], [-10.35, -0.87, 30.43], [-11.36, -2.43, 29.01], [-9.54, 0.71, 28.87], [-6.24, -1.08, 26.2], [-11.62, 1.41, 28.11], [-12.7, 0.5, 26.43]], "largest_force_eV_per_A": 0.077}, "notes_on_the_results": {"warnings": ["NaScO₂'s bare levels, and so the dipole, are those of its partly filled plane, and may be far from a real surface's. So may the line-up, where the crystals hardly bond.", "MgSiAs₂'s bare levels, and so the dipole, are those of its partly filled plane, and may be far from a real surface's. So may the line-up, where the crystals hardly bond.", "The joined cell has rearranged, moving an atom of Mg in MgSiAs₂ by 2.1 Å, and another search could end elsewhere."]}, "run_times": ["structure search with the learned potential PET-MAD and D3 (276 atoms): 675 s on 16 vCPUs (AMD EPYC).", "r²SCAN+rVV10 potentials and edges of a bulk crystal in our DFT code, 2 runs (4 to 8 atoms): 4 to 14 s each on 16 vCPUs (AMD EPYC, Intel Xeon).", "HSE06 band edges of a bulk crystal in our DFT code, 2 runs (4 to 8 atoms): 6 to 16 s each on 16 vCPUs (AMD EPYC).", "r²SCAN+rVV10 relaxation of a slab in our DFT code, 4 runs (108 to 276 atoms): 247 to 4,047 s each on 16 vCPUs (Intel Xeon).", "r²SCAN+rVV10 single point of a slab in our DFT code, 3 runs (108 to 276 atoms): 120 to 1,331 s each on 16 vCPUs (Intel Xeon)."]}